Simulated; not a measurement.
{"formula": "Mg2Rh4InGe", "space_group": "P4/mmm", "property": "Bader charges", "method": {"name": "r²SCAN, with Bader's analysis of the density", "program": "our DFT code", "known_error": "In our tests on over 100 crystals, our DFT code's and VASP's mean charges of an element differed by 0.01 e in the median, and by about 0.3 e at most, in perchlorates, where our DFT code's match a calculation with all the electrons."}, "notes": ["A Bader charge is not an oxidation state: in a salt it's usually smaller, and in an alloy it also counts how the atoms share the space.", "Our own script averages the atoms' charges, and gives any maximum of the density on a bond between two like atoms of a non-metal or metalloid to those atoms.", "Electrons between the atoms, as in an electride, count as an atom's unless the density has a maximum there."], "structure": {"cell": {"a": 4.346, "c": 6.224}, "sites": [["Mg", "1a", 0, 0, 0], ["Mg", "1d", 0.5, 0.5, 0.5], ["Rh", "4i", 0, 0.5, 0.2351], ["In", "1b", 0, 0, 0.5], ["Ge", "1c", 0.5, 0.5, 0]], "relaxed_in": "r²SCAN", "starting_structure": "a guess, made by putting other elements into another crystal's structure, and relaxing or resizing it with learned potentials"}, "values": {"mean_charges_e": {"Mg": 1.61, "Rh": -0.99, "In": 0.48, "Ge": 0.25}, "mean_basin_volumes_Å3": {"Mg": 5.0, "Rh": 19.5, "In": 15.6, "Ge": 13.8}}, "ground_state": {"method": "r²SCAN", "program": "our DFT code", "energy_above_hull_meV_per_atom": 0, "magnetic_order": "none"}, "run_times": {"this_property": ["Our DFT code, r²SCAN single point with Bader charges (8 atoms, 720 k-points): 20 s on 4 vCPUs (AMD EPYC)."]}}